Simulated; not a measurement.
{"series": "Ir clusters on bare tetragonal W₂N(001), of the β-Mo₂N type", "what_changes": "the number of atoms", "about": "These values are gathered from the members' own records, and the series may have further members that aren't given here. A pair of members is compared in the methods that have both. The methods disagree on it if two put it in opposite orders, each by more than any stated margin, and it's otherwise too close to tell if one is within that margin. Signs are counted likewise. A percentage is null where the mean size is within the margin. Agreement between methods doesn't show that they're right.", "quantities": [{"quantity": "energy per atom over the bulk metal, in eV", "methods_and_checks": ["Slab DFT in our DFT code, on the lowest flat and heaped clusters that a search with learned potentials and DFT found. Each semilocal method relaxed those, and any hybrid's or VASP's values are single points. A positive binding is a gain. One that breaks or much stretches a bond of the slab counts as reacted, and is used only where no other was found, or where most clusters react. A cluster is heaped if an atom sits on top of others, or stands over 1.2 Å above one and clearly further from the slab, so an upright one counts. Any other is called flat, and can be tilted, puckered or even three-dimensional. Either may be a saddle. This method missed our own marks against measurements. In r²SCAN+rVV10, dimers' binding on metals had a median error of 47% (0.09 eV; always guessing the measured median gives 34%), too strong in 6 of 14, with the right sign in 10 of 11 changes over 0.1 eV. Lone atoms' binding, nearly all on metals, had a median error of 26% (0.53 eV; always guessing the measured median gives 15%), too strong in 21 of 26, with the right sign in 48 of 62 changes over 0.1 eV. Whether the flat cluster of six is the lower gave the observed wetting in 50 of 59 pairs, and wrongly said 'wets' in 9 and 'does not wet' in 0, while guessing that metals alone are wetted gets 50. No nitride, silica or passivated face was among these. The search can miss a form's lowest cluster, and the slab, its mesh or a sheet's cell can be too small. A search of twice the effort from another seed, on 25 random pairs whose surface mostly stays intact, ended over 0.1 eV lower for 8 of 129 structures and as much higher for 1 (by at most 1.2 eV, or 11% of that one's binding against free atoms). It found 6 forms that the first hadn't, and missed 3. With a denser mesh (and a metal one layer thicker) or a wider sheet, the binding per atom of 12 clusters of four against free atoms moved by at most 0.09 eV (2%). Heaped less flat moved by at most 0.11 eV (10% of its mean size), but for one case whose new search missed the lowest heap, by 2.0 eV."], "members": [{"member": "2 atoms", "note": "The surface reacts, and a lower structure may well have been missed.", "PBEsol": 0.05, "r²SCAN+rVV10": -0.17, "RPBE": 0.05}, {"member": "3 atoms", "note": "The surface reacts, and a lower structure may well have been missed.", "PBEsol": -0.08, "r²SCAN+rVV10": -0.22, "RPBE": -0.28}], "agreement": {"margin": 0.04, "all methods": {"on_each_member's_sign": {"agree": 1, "disagree": 1}, "on_each_pair's_order": {"agree": 1, "disagree": 0}}, "r²SCAN+rVV10 against PBEsol": {"on_each_member's_sign": {"agree": 1, "disagree": 1}, "on_each_pair's_order": {"agree": 1, "disagree": 0}, "mean_difference": -0.18, "mean_absolute_difference_as_percent_of_the_mean_size": 276.9, "mean_absolute_difference_in_changes_between_members_as_percent_of_their_mean_size": 61.5}, "RPBE against PBEsol": {"on_each_member's_sign": {"agree": 2, "disagree": 0}, "on_each_pair's_order": {"agree": 1, "disagree": 0}, "mean_difference": -0.1, "mean_absolute_difference_as_percent_of_the_mean_size": 153.8, "mean_absolute_difference_in_changes_between_members_as_percent_of_their_mean_size": 153.8}}}]}